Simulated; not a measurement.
{"series": "Substitutional Ga at the 1/2⟨111⟩ 71° mixed dislocation in bcc elements", "what_changes": "the host", "about": "These values are gathered from the members' own records, and the series may have further members that aren't given here. A pair of members is compared in the methods that have both. The methods disagree on it if two put it in opposite orders, each by more than any stated margin, and it's otherwise too close to tell if one is within that margin. Signs are counted likewise. A percentage is null where the mean size is within the margin. Agreement between methods doesn't show that they're right.", "quantities": [{"quantity": "the binding energy at the best place found, in eV (positive for attraction)", "methods_and_checks": ["Plane-wave PAW DFT, on periodic arrays of dislocations 1 to 4 nm apart. PBEsol relaxed the structures, or RPBE those of Fe, Co and Ni, and the other methods are single points. This kind of calculation narrowly missed its check against measurements. r²SCAN gave 9 of 13 bindings within a factor of 1.5 (median error 18%), while H in Al, N in Fe, O in Ta and Ag in Al were 36 to 70% too weak. Differences between like cases had 13 of 16 signs right, but a median error of 53%, where 50% was allowed. That covers only the hosts Al, Fe, Ni, Cu, Ag, Ta and W."], "members": [{"member": "Nb", "PBEsol": 0.41, "r²SCAN": 0.44, "RPBE": 0.41}, {"member": "Mo", "PBEsol": 0.65, "r²SCAN": 0.7, "RPBE": 0.61}, {"member": "Ta", "PBEsol": 0.7, "r²SCAN": 0.75, "RPBE": 0.68}, {"member": "W", "PBEsol": 0.93, "r²SCAN": 0.99, "RPBE": 0.85}], "agreement": {"margin": 0.03, "all methods": {"on_each_member's_sign": {"agree": 4, "disagree": 0}, "on_each_pair's_order": {"agree": 6, "disagree": 0}}, "r²SCAN against PBEsol": {"on_each_member's_sign": {"agree": 4, "disagree": 0}, "on_each_pair's_order": {"agree": 6, "disagree": 0}, "mean_difference": 0.0475, "mean_absolute_difference_as_percent_of_the_mean_size": 7.1, "mean_absolute_difference_in_changes_between_members_as_percent_of_their_mean_size": 5.6}, "RPBE against PBEsol": {"on_each_member's_sign": {"agree": 4, "disagree": 0}, "on_each_pair's_order": {"agree": 6, "disagree": 0}, "mean_difference": -0.035, "mean_absolute_difference_as_percent_of_the_mean_size": 5.2, "mean_absolute_difference_in_changes_between_members_as_percent_of_their_mean_size": 16.1}}}]}